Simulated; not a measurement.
{"material": "amorphous Ge₂₀Te₈₀", "family": "chalcogenide glasses", "design": {"Ge": 20, "As": 0, "Sb": 0, "Si": 0, "Ga": 0, "chalcogens": {"Te": 100}}, "nominal_atomic_percent": {"Ge": 20, "Te": 80.0}, "method": "One small cell of this glass, which a learned potential quenched from the melt. r²SCAN-D3 in the DFT code relaxed the atoms without spin, in a cell whose volume the potential had set, and HSE06 was run on the result. A gap lies between a cell's highest filled and lowest empty levels at Γ. The gap without tail states leaves about four orbitals per hundred atoms out of each band. The formation energy is from the elements' crystals, with no correction. The quench is many orders of magnitude faster than any real melt's, and the glass has no hydrogen or pores, so a deposited film may be denser or lighter. This composition may crystallise or unmix when it is really melted. In tests r²SCAN-D3 lowered the potential's resting cells by 20 to 75 meV/atom, so the potential's structures are approximate.", "check_against_measurements": "None of these values has been checked against measurements.", "atoms_in_the_cell": {"Ge": 16, "Te": 64}, "shows_crystalline_order": false, "formation_energy_ev_per_atom": 0.077, "r2scan_gap_ev": 0.512, "r2scan_gap_without_tail_states_ev": 0.913, "hse06_gap_ev": 0.822, "hse06_gap_without_tail_states_ev": 1.26, "relaxation": {"converged": true, "steps": 20, "energy_change_ev": -3.359, "largest_force_left_ev_per_angstrom": 0.039}, "structure_from_the_learned_potential": {"cubic_cell_side_angstrom": 14.225, "positions_angstrom": {"Ge": [[6.986, 12.955, 12.792], [3.925, 6.684, 5.323], [6.011, 5.648, 2.07], [12.642, 13.561, 5.47], [2.476, 1.173, 1.803], [4.718, 2.055, 8.043], [8.861, 4.661, 0.616], [11.563, 2.149, 2.944], [10.776, 11.02, 7.847], [2.796, 3.502, 7.292], [2.647, 12.165, 4.24], [7.522, 4.43, 9.12], [2.009, 0.104, 6.678], [9.919, 1.189, 13.543], [3.595, 9.575, 7.952], [12.124, 11.959, 11.6]], "Te": [[8.0, 10.724, 2.926], [0.129, 6.612, 4.07], [13.219, 8.538, 2.454], [6.704, 1.935, 6.305], [5.714, 6.406, 12.18], [7.445, 13.135, 6.823], [12.214, 1.718, 0.46], [3.648, 5.088, 0.982], [10.314, 9.635, 0.303], [2.072, 8.466, 4.899], [2.273, 5.57, 8.782], [10.578, 14.183, 11.228], [9.567, 0.712, 3.82], [6.642, 12.803, 4.189], [8.681, 3.292, 12.628], [12.38, 6.54, 9.791], [3.312, 10.511, 11.94], [8.321, 13.84, 0.63], [4.545, 6.994, 7.946], [13.793, 1.004, 11.408], [6.063, 7.369, 4.024], [0.972, 4.671, 12.51], [0.331, 7.62, 0.15], [12.337, 9.654, 6.178], [0.597, 12.085, 6.053], [7.134, 4.681, 6.526], [11.225, 7.646, 12.8], [13.015, 5.454, 7.304], [9.837, 3.216, 9.352], [1.643, 8.432, 11.066], [0.938, 3.252, 1.87], [7.669, 6.794, 10.26], [7.52, 3.577, 2.592], [11.11, 9.965, 10.264], [7.145, 10.337, 12.984], [13.665, 1.512, 4.341], [3.406, 0.517, 4.292], [9.03, 7.528, 7.24], [2.065, 2.22, 11.761], [0.929, 13.497, 0.851], [0.265, 12.642, 10.691], [4.446, 13.605, 12.984], [5.13, 10.587, 9.855], [4.609, 1.669, 0.35], [2.223, 11.27, 1.804], [10.447, 8.081, 4.902], [12.765, 4.185, 11.229], [11.029, 12.565, 3.686], [7.448, 6.926, 0.165], [12.364, 11.472, 14.162], [8.266, 10.352, 7.343], [5.596, 3.064, 10.254], [11.32, 13.619, 7.73], [3.141, 4.242, 4.809], [4.39, 10.607, 5.56], [3.007, 7.808, 0.9], [10.844, 3.82, 6.77], [11.276, 5.661, 0.928], [11.241, 4.646, 3.632], [3.797, 13.881, 8.519], [5.859, 10.316, 1.205], [0.619, 2.095, 7.627], [1.047, 9.563, 8.626], [7.931, 13.493, 10.421]]}}, "structure_relaxed_by_dft": {"cubic_cell_side_angstrom": 14.225, "positions_angstrom": {"Ge": [[7.372, 12.927, 12.443], [3.769, 6.986, 5.2], [5.8, 5.988, 2.133], [12.545, 13.656, 5.54], [2.877, 0.724, 1.782], [4.949, 2.099, 8.004], [8.604, 4.518, 0.719], [11.793, 1.701, 2.67], [10.465, 11.191, 7.733], [3.16, 3.697, 7.245], [2.04, 12.011, 4.267], [7.468, 4.63, 9.266], [2.013, 0.307, 6.703], [10.03, 1.209, 13.529], [3.183, 9.813, 8.148], [12.137, 12.285, 11.382]], "Te": [[7.788, 10.429, 2.284], [0.302, 5.942, 3.97], [12.889, 7.833, 2.776], [6.974, 2.065, 6.377], [5.563, 6.111, 12.454], [7.532, 13.006, 5.806], [12.477, 1.811, 0.159], [3.619, 5.179, 0.94], [10.633, 10.041, 0.322], [1.586, 8.311, 4.856], [2.77, 5.632, 8.952], [10.708, 0.384, 11.053], [9.949, 0.069, 3.455], [6.082, 12.204, 3.638], [8.221, 3.026, 12.831], [12.331, 6.674, 10.012], [3.271, 10.727, 12.071], [8.729, 13.484, 0.415], [4.523, 7.382, 7.733], [13.762, 1.578, 10.767], [5.781, 7.959, 3.839], [0.749, 4.932, 13.014], [14.049, 7.724, 0.172], [12.269, 9.697, 6.308], [0.4, 12.478, 6.793], [7.09, 4.843, 6.703], [11.166, 7.644, 13.258], [13.18, 5.426, 7.759], [9.858, 3.564, 9.791], [1.906, 8.329, 11.591], [1.134, 2.638, 1.735], [7.216, 6.986, 10.357], [7.091, 3.826, 2.752], [10.943, 10.306, 10.184], [7.541, 10.324, 12.296], [13.96, 1.157, 3.949], [3.571, 0.224, 4.368], [9.279, 7.747, 7.944], [1.93, 2.658, 11.64], [1.59, 12.971, 0.73], [0.299, 13.117, 10.656], [4.848, 13.866, 12.487], [5.039, 10.516, 9.961], [5.098, 1.302, 0.442], [2.942, 10.861, 1.876], [10.472, 7.854, 5.408], [12.47, 4.609, 11.859], [11.328, 11.916, 3.978], [7.413, 6.864, 0.158], [12.715, 11.631, 13.818], [8.001, 10.376, 7.173], [5.718, 2.974, 10.31], [10.821, 13.791, 7.574], [3.293, 4.453, 4.738], [3.935, 10.616, 5.724], [2.654, 7.834, 0.825], [11.014, 3.626, 7.321], [10.871, 5.552, 1.528], [10.833, 3.86, 3.753], [3.904, 13.976, 8.423], [5.812, 10.328, 0.215], [0.841, 2.548, 7.36], [0.853, 9.258, 9.148], [8.243, 13.724, 10.117]]}}, "run_times": ["a learned potential's quench at 0.5 K/ps in LAMMPS, 4 melts to a run, 4 runs (400 atoms): 4,425 to 6,934 s each on 4 vCPUs (AMD EPYC, Intel Xeon).", "a learned potential's quench of 6 small cells in LAMMPS (80 atoms): 239 s on 4 vCPUs (AMD EPYC).", "r²SCAN-D3 relaxation, 6 runs (80 atoms): 156 to 658 s each on 16 vCPUs (AMD EPYC, Intel Xeon).", "r²SCAN-D3 single point, 6 runs (80 atoms): 8 to 53 s each on 16 vCPUs (AMD EPYC, Intel Xeon).", "HSE06 single point, 6 runs (80 atoms): 32 to 57 s each on 16 vCPUs (AMD EPYC, Intel Xeon)."]}